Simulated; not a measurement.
{"formula": "Tl5At2Br3", "space_group": "C2/m", "property": "Bader charges", "method": {"name": "r²SCAN+rVV10, with Bader's analysis of the density", "program": "our DFT code", "known_error": "In our tests on over 100 crystals, our DFT code's and VASP's mean charges of an element differed by 0.01 e in the median, and by about 0.3 e at most, in perchlorates, where our DFT code's match a calculation with all the electrons."}, "notes": ["Sites are numbered by element in the order of the structure's list, and are given only where an element's atoms differ by 0.05 e or more.", "A Bader charge is not an oxidation state: in a salt it's usually smaller, and in an alloy it also counts how the atoms share the space.", "Our own script averages the atoms' charges, and gives any maximum of the density on a bond between two like atoms of a non-metal or metalloid to those atoms.", "The values leave out spin–orbit coupling.", "The remaining notes are on the crystal's structure and ground state.", "Nearly all the compounds of At from which the hull is built are copies of like elements' compounds, so a missing competing phase is likelier than usual.", "Spin–orbit coupling, left out unless a result names it, is strong in At. In our r²SCAN tests it raised four astatides' formation energies by 0.2 eV per At atom, lowered KAtF₄'s by as much, and narrowed the astatides' gaps by up to 0.9 eV.", "Without spin–orbit coupling, the gap in r²SCAN+rVV10 of a halide of Tl or Pb is typically about 10% too narrow.", "With spin–orbit coupling a gap in r²SCAN+rVV10 is usually too narrow, so it needn't be nearer the real one than the gap without."], "structure": {"cell": {"a": 17.159, "b": 4.72, "c": 11.966, "beta": 126.11}, "sites": [["Tl", "2a", 0, 0, 0], ["Tl", "4i", 0.0936, 0, 0.4217], ["Tl", "4i", 0.2894, 0, 0.1969], ["At", "4i", 0.3445, 0, 0.7366], ["Br", "2d", 0, 0.5, 0.5], ["Br", "4i", 0.1175, 0, 0.8659]], "relaxed_in": "r²SCAN+rVV10", "starting_structure": "a guess, made by putting other elements into another crystal's structure, with its cell estimated from like compounds, by learned potentials and a fit to DFT's volumes"}, "values": {"mean_charges_e": {"Tl": 0.61, "At": -0.53, "Br": -0.66}, "charges_of_unlike_sites_e": {"Tl1": 0.57, "Tl2": 0.6, "Tl3": 0.63}, "mean_basin_volumes_Å3": {"Tl": 33.3, "At": 53.4, "Br": 39.1}}, "ground_state": {"method": "r²SCAN+rVV10", "program": "our DFT code", "energy_above_hull_meV_per_atom": 39, "magnetic_order": "none"}, "run_times": {"this_property": ["Our DFT code, r²SCAN+rVV10 single point with Bader charges (10 atoms, 108 k-points): 18 s on 16 vCPUs (Intel Xeon)."]}}